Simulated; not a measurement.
{"series": "Single impacts of Ar at 50 eV on β-Si₃N₄(0001) with 6.0 NH₂ and 6.0 NH per nm², along the normal", "what_changes": "the aim", "about": "These values are gathered from the members' own records, and the series may have further members that aren't given here. A pair of members is compared in the methods that have both. The methods disagree on it if two put it in opposite orders, each by more than any stated margin, and it's otherwise too close to tell if one is within that margin. Signs are counted likewise. A percentage is null where the mean size is within the margin. Agreement between methods doesn't show that they're right.", "quantities": [{"quantity": "the share of its energy that the projectile takes away, in %", "methods_and_checks": ["Each value is from one trajectory of a neutral atom into a slab at rest, by Born–Oppenheimer dynamics in VASP in the functional that is named. It hasn't been checked against measurements. The periodic cells are small, which can change what leaves and the damage. Such cells were tested against much larger ones with Ar, on a learned potential. Where either cell lost an atom off its top, both lost as many in about 70%. The counts of broken bonds differed by 28% of their mean. Bonds are judged by distance."], "members": [{"member": "a point 0.1 Å from the highest Si atom", "note": "In r²SCAN: The Ar is reflected, and keeps 3.25 eV (6.5% of its energy). Nothing else leaves within 292 fs. Once relaxed, atoms of the slab that have moved by over 1 Å: 1 Si, 1 N and 7 H (the deepest began 1.4 Å beneath the host's top). The furthest move is 3.85 Å. Bonds between its remaining atoms that are broken: 3 N–H and 1 Si–N. New ones: 3 N–H and 1 Si–N (1.04 to 1.72 Å). Its own record lists a doubt.", "r²SCAN": 6.5}, {"member": "point 1 of an evenly scattered sequence", "note": "In r²SCAN: The Ar is reflected, and keeps 5.09 eV (10.2% of its energy). Nothing else leaves within 283 fs. No bond is left broken or new. Its own record lists a doubt.", "r²SCAN": 10.2}]}, {"quantity": "the projectile's greatest depth beneath the host's highest atom, in Å", "methods_and_checks": ["Each value is from one trajectory of a neutral atom into a slab at rest, by Born–Oppenheimer dynamics in VASP in the functional that is named. It hasn't been checked against measurements."], "members": [{"member": "a point 0.1 Å from the highest Si atom", "note": "Its own record lists a doubt.", "r²SCAN": 0.41}, {"member": "point 1 of an evenly scattered sequence", "note": "Its own record lists a doubt.", "r²SCAN": 1.86}]}, {"quantity": "the greatest kinetic energy of any of the slab's atoms, in eV", "methods_and_checks": ["Each value is from one trajectory of a neutral atom into a slab at rest, by Born–Oppenheimer dynamics in VASP in the functional that is named. It hasn't been checked against measurements."], "members": [{"member": "a point 0.1 Å from the highest Si atom", "note": "Its own record lists a doubt.", "r²SCAN": 10.0}, {"member": "point 1 of an evenly scattered sequence", "note": "Its own record lists a doubt.", "r²SCAN": 13.91}]}, {"quantity": "the potential energy at the step with the greatest force on the projectile, in eV", "methods_and_checks": ["Single points in VASP on structures from one r²SCAN trajectory for each member, counted from the slab at rest and the projectile far away. All the methods share those structures, and what an impact leaves is partly chance, so their agreement doesn't make a jump between members a trend. No such energy has been checked against a measurement."], "members": [{"member": "a point 0.1 Å from the highest Si atom", "note": "Its own record lists a doubt.", "r²SCAN": 23.57, "r²SCAN+rVV10": 23.33, "PBEsol": 22.09, "RPBE": 24.15}, {"member": "point 1 of an evenly scattered sequence", "note": "Its own record lists a doubt.", "r²SCAN": 15.39, "r²SCAN+rVV10": 15.17, "PBEsol": 14.26, "RPBE": 15.65}], "agreement": {"margin": 0.2, "all methods": {"on_each_member's_sign": {"agree": 2, "disagree": 0}, "on_each_pair's_order": {"agree": 1, "disagree": 0}}, "r²SCAN+rVV10 against r²SCAN": {"on_each_member's_sign": {"agree": 2, "disagree": 0}, "on_each_pair's_order": {"agree": 1, "disagree": 0}, "mean_difference": -0.23, "mean_absolute_difference_as_percent_of_the_mean_size": 1.2, "mean_absolute_difference_in_changes_between_members_as_percent_of_their_mean_size": 0.2}, "PBEsol against r²SCAN": {"on_each_member's_sign": {"agree": 2, "disagree": 0}, "on_each_pair's_order": {"agree": 1, "disagree": 0}, "mean_difference": -1.31, "mean_absolute_difference_as_percent_of_the_mean_size": 6.7, "mean_absolute_difference_in_changes_between_members_as_percent_of_their_mean_size": 4.3}, "RPBE against r²SCAN": {"on_each_member's_sign": {"agree": 2, "disagree": 0}, "on_each_pair's_order": {"agree": 1, "disagree": 0}, "mean_difference": 0.42, "mean_absolute_difference_as_percent_of_the_mean_size": 2.2, "mean_absolute_difference_in_changes_between_members_as_percent_of_their_mean_size": 3.9}}}]}